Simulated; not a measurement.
{"formula": "Ra4SiI4", "space_group": "C2/m", "property": "Bader charges", "method": {"name": "r²SCAN+rVV10, with Bader's analysis of the density", "program": "our DFT code", "known_error": "In our tests on over 100 crystals, our DFT code's and VASP's mean charges of an element differed by 0.01 e in the median, and by about 0.3 e at most, in perchlorates, where our DFT code's match a calculation with all the electrons."}, "notes": ["A Bader charge is not an oxidation state: in a salt it's usually smaller, and in an alloy it also counts how the atoms share the space.", "Our own script averages the atoms' charges, and gives any maximum of the density on a bond between two like atoms of a non-metal or metalloid to those atoms.", "The values leave out spin–orbit coupling.", "The remaining notes are on the crystal's structure and ground state.", "Nearly all the compounds of Ra from which the hull is built are copies of like elements' compounds, so a missing competing phase is likelier than usual."], "caution": "The crystal's structure or ground state is in some doubt; see the notes after the results.", "values": {"mean_charges_e": {"Ra": 1.38, "Si": -2.22, "I": -0.82}, "mean_basin_volumes_Å3": {"Ra": 36.7, "Si": 57.5, "I": 53.8}}, "structure": {"cell": {"a": 17.637, "b": 5.249, "c": 9.787, "beta": 109.13}, "sites": [["Ra", "4i", 0.1637, 0, 0.2804], ["Ra", "4i", 0.4241, 0, 0.1477], ["Si", "2a", 0, 0, 0], ["I", "4i", 0.2309, 0, 0.8281], ["I", "4i", 0.3876, 0, 0.5186]], "relaxed_in": "r²SCAN+rVV10", "starting_structure": "a guess, made by putting other elements into another crystal's structure, with its cell estimated from like compounds, by learned potentials and a fit to DFT's volumes"}, "ground_state": {"method": "r²SCAN+rVV10", "program": "our DFT code", "energy_above_hull_meV_per_atom": 20, "magnetic_order": "none"}, "notes_on_the_results": {"notes": ["The basins leave out 2% of the cell, where the density is under 0.001 electrons per bohr³.", "The remaining notes are on the crystal's structure and ground state.", "The crystal's relaxation moved far from the starting structure.", "At its size, the gap in r²SCAN+rVV10 is typically 20 to 40% too narrow, by our tests, and can be under half the real one."]}, "run_times": {"this_property": ["Our DFT code, r²SCAN+rVV10 single point with Bader charges (9 atoms, 108 k-points): 51 s on 16 vCPUs (Intel Xeon)."]}}